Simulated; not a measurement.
{"title": "The binding of As–O pairs in NiSi", "host": {"structure": "MnP type", "space_group": "Pnma (62)", "sites_in_the_supercell": 96, "its_shortest_side_Å": 11.1}, "method": "Plane-wave PAW DFT in VASP 6.6.1, at 0 K and with no zero-point energy, in one periodic supercell of the ideal crystal. The learned potential PET-MAD proposed starts, and r²SCAN relaxed them. PBEsol and RPBE are single points on those structures, scaled to each one's own volume, and might themselves prefer others. All three share r²SCAN's corrections for a denser k-mesh and for elastic images. Relaxations were at a fixed lattice, at 420 eV on a 3×3×3 Γ-centred mesh. The pairs' began shaken, and any symmetry that they nearly ended with was then made exact. The guests' values are from final single points at 500 eV, on a 4×4×4 shifted mesh, with Gaussian smearing of 0.2 eV extrapolated to none. The denser mesh is 6×6×6 shifted, with r²SCAN's density held, so VASP warns of its stress and forces, which aren't used. The ratios of the host's axes are r²SCAN's in our DFT code, another code. The potential relaxed 29 placings of the pair, and r²SCAN 4 of those: the nearest few, and the potential's lowest. So a lower form, or a bound one further apart, can have been missed. Sites are compared without the correction for images, in the limit where the host is rich in Si, and another composition can favour another site. No run with a guest had spin.", "definitions": "A binding energy is the total energy of the two lone guests' cells, less that of the pair's cell and the perfect one, so it's positive where they attract. It's corrected for each cell's elastic energy with its periodic images, by point dipoles in an anisotropic continuum, from r²SCAN's stresses and stiffness in all three methods. Each guest is on the site that r²SCAN found lowest for it alone, of those listed as tried, and may shift in a pair. Only the lowest place of each sort is given, and another, such as a second kind of void, can lie within 0.03 eV. The host lacks only the atoms that the guests replace. No further vacancy, antisite or third guest takes part, and nothing precipitates, though any of those may lie far lower. Spins are collinear, with no spin–orbit coupling. A relaxation volume is that by which the free crystal would swell, and a moment is that in the atom's own sphere. A guest's neighbours are the host's atoms up to 0.35 Å beyond its nearest. A lone guest's offset of under 0.1 Å from its site may only be left from a shaken start.", "lab_check": "Pairs in compounds haven't been checked against measurements.", "known_errors": "The cell's size is probably the largest error. Going from 108 to 256 atoms moved r²SCAN's binding energy of the closest pair by 0.004 eV (2%) for Al–Al in Cu and 0.005 (10%) for Cu–Cu in Al, but by 0.08 (48%) for Ti–O in Al, whose greatest fell by 0.06 (60%). So one of under about 0.1 eV may be the cell's, even where the methods agree. Relaxing at the coarser settings can leave 0.02 eV, which is 20% of a weak binding of 0.1 eV. In five cases, denser meshes moved r²SCAN's by up to 0.024 eV (at most 14% of a case's largest), and the other two methods', with the shared correction, by up to 0.04 (at most 42%). In two, a higher cutoff with harder datasets moved them by up to 0.008 eV (5%). Those tests moved a lone guest's relaxation volume by up to 1.3 Å³ (20%). A harder search with the same potential, from another seed, found no lower pair in 6 of 6 cases. All these tests were in Al or Cu, but for one of the self-consistent mesh in Mo. Halving the smearing moves a binding energy by 0.005 eV on average (5% of a weak one), and by up to 0.025. No second code has repeated these values.", "host's_volume_per_atom_Å³": {"r²SCAN": 11.9, "PBEsol": 11.84, "RPBE": 12.47}, "lone_guests_in_r²SCAN": {"As": {"site": "in place of Si", "other_sites_tried_eV_above_it": {"in place of Ni": 2.45, "started between the sites, but a host atom then left its own site": 3.16}, "neighbours_Å": "1 Ni at 2.29, 2 Ni at 2.34, 1 Ni at 2.39, 2 Ni at 2.41", "off_its_site_Å": 0.02, "Bader_charge": -0.12, "relaxation_volume_Å³": 3.9, "principal_elastic_dipoles_eV": [3.9, 4.6, 4.7]}, "O": {"site": "off-centre in a vacancy of Ni", "other_sites_tried_eV_above_it": {"off-centre in a vacancy of Si": 1.65, "between the sites": 0.95}, "neighbours_Å": "1 Si at 1.74, 2 Si at 1.80", "off_its_site_Å": 1.14, "Bader_charge": -1.73, "relaxation_volume_Å³": 2.4, "principal_elastic_dipoles_eV": [-4.1, 2.2, 7.2]}}, "pairs": [{"distance_Å": 2.89, "binding_energy_eV": {"r²SCAN": 0.302, "PBEsol": 0.287, "RPBE": 0.281}, "of_which_the_corrections_eV": {"for_images": -0.005, "to_the_densest_mesh": -0.001}, "r²SCAN": {"their_sites'_distance_Å": 2.39, "shared_neighbours": 0, "change_in_relaxation_volume_Å³": -0.7, "host's_largest_move_Å": 0.32, "As": {"neighbours_Å": "1 Ni at 2.31, 1 Ni at 2.35, 1 Ni at 2.37, 1 Ni at 2.38, 1 Ni at 2.39", "off_its_site_Å": 0.05, "Bader_charge": -0.1}, "O": {"neighbours_Å": "1 Si at 1.74, 2 Si at 1.80", "off_its_site_Å": 1.14, "Bader_charge": -1.73}}}, {"distance_Å": 2.91, "binding_energy_eV": {"r²SCAN": 0.531, "PBEsol": 0.495, "RPBE": 0.482}, "of_which_the_corrections_eV": {"for_images": -0.008, "to_the_densest_mesh": -0.005}, "r²SCAN": {"their_sites'_distance_Å": 2.26, "shared_neighbours": 0, "change_in_relaxation_volume_Å³": -0.8, "host's_largest_move_Å": 0.3, "As": {"neighbours_Å": "3 Ni at 2.39, 2 Ni at 2.41", "off_its_site_Å": 0.19, "Bader_charge": -0.13}, "O": {"neighbours_Å": "1 Si at 1.75, 2 Si at 1.80", "off_its_site_Å": 1.13, "Bader_charge": -1.73}}}, {"distance_Å": 4.28, "binding_energy_eV": {"r²SCAN": 0.019, "PBEsol": 0.018, "RPBE": 0.011}, "of_which_the_corrections_eV": {"for_images": 0.0, "to_the_densest_mesh": -0.003}, "r²SCAN": {"their_sites'_distance_Å": 3.93, "shared_neighbours": 0, "change_in_relaxation_volume_Å³": -0.1, "host's_largest_move_Å": 0.33, "As": {"neighbours_Å": "1 Ni at 2.27, 1 Ni at 2.29, 1 Ni at 2.35, 1 Ni at 2.39, 1 Ni at 2.40, 1 Ni at 2.44", "off_its_site_Å": 0.07, "Bader_charge": -0.09}, "O": {"neighbours_Å": "1 Si at 1.73, 1 Si at 1.79, 1 Si at 1.80", "off_its_site_Å": 1.15, "Bader_charge": -1.73}}}, {"distance_Å": 4.59, "binding_energy_eV": {"r²SCAN": -0.023, "PBEsol": -0.026, "RPBE": -0.026}, "of_which_the_corrections_eV": {"for_images": -0.008, "to_the_densest_mesh": 0.0}, "r²SCAN": {"their_sites'_distance_Å": 3.48, "shared_neighbours": 0, "change_in_relaxation_volume_Å³": -0.1, "host's_largest_move_Å": 0.31, "As": {"neighbours_Å": "1 Ni at 2.30, 2 Ni at 2.32, 3 Ni at 2.40", "off_its_site_Å": 0.04, "Bader_charge": -0.12}, "O": {"neighbours_Å": "1 Si at 1.74, 2 Si at 1.79", "off_its_site_Å": 1.14, "Bader_charge": -1.74}}}], "greatest_binding_energy_of_these_eV": {"r²SCAN": 0.531, "PBEsol": 0.495, "RPBE": 0.482}, "the_methods'_agreement": {"r²SCAN's_lowest_form_within_0.15_Å_of_the_closest": "attracts in r²SCAN, PBEsol and RPBE", "each_method's_lowest_form": "attracts in r²SCAN, PBEsol and RPBE", "methods_that_prefer_another_form_than_r²SCAN's_by_over_0.02_eV": "none"}, "pairing_constant": {"about": "The number of pairs over the product of the lone guests' numbers, all three counted per host atom, in a dilute solution at equilibrium. It's summed over the listed forms that bind, each by its number of orientations, and has no vibrational or magnetic entropy, so it's good only to an order of magnitude at best. It's less sure where a lone guest rattles on its site, as F does in Cu, whose 24 orientations could as well count as one. The guests may not move fast enough to reach it.", "log10_at_100_°C": {"r²SCAN": 7.5, "PBEsol": 7.0, "RPBE": 6.8}, "log10_at_400_°C": {"r²SCAN": 4.3, "PBEsol": 4.0, "RPBE": 3.9}}, "atoms_near_r²SCAN's_lowest_pair_Å": "As 0.00 0.00 0.00; O 1.42 0.00 -2.55; Si 2.58 0.00 -3.85; Si 0.55 1.57 -2.69; Si 0.55 -1.57 -2.69; Ni 1.47 1.74 0.73; Ni 1.47 -1.74 0.73; Ni -1.20 0.00 -2.07; Ni -1.11 1.64 1.38; Ni -1.11 -1.64 1.38; Si -2.05 1.69 -0.82; Si -2.05 -1.69 -0.82; Ni 4.17 0.00 -2.08; Ni 1.45 1.71 -4.93; Ni 1.45 -1.71 -4.93; Si 3.16 1.66 -0.81; Si 3.16 -1.66 -0.81; Si 2.41 0.00 1.94; Si -0.14 0.00 -5.48; Si -0.17 -3.34 0.12; Si -0.17 3.34 0.12; Si -2.72 0.00 1.97", "doubts": ["Some of these results are doubtful; see the notes after them."], "notes_on_the_results": {"doubts": ["Alone, O is in effect an interstitial bound to a vacancy, so part of a binding may be to the vacancy."]}, "run_times": ["a reference's energy against its size, by r²SCAN in VASP, 3 runs (4 to 8 atoms): 200 to 847 s each on 32 vCPUs (AMD EPYC).", "a reference's energy against its size, by PBEsol in VASP (8 atoms): 581 s on 32 vCPUs (AMD EPYC).", "a reference's energy against its size, by RPBE in VASP (8 atoms): 678 s on 32 vCPUs (AMD EPYC).", "a relaxation by r²SCAN at the quick settings, in VASP, 25 runs (96 to 97 atoms): 2,507 to 17,370 s each on 32 vCPUs (AMD EPYC, Intel Xeon).", "the strained host, for its stiffness, by r²SCAN in VASP, 6 runs (8 atoms): 1,081 to 1,292 s each on 32 vCPUs (AMD EPYC).", "tests of the perfect cell for a distortion and a moment, by r²SCAN in VASP (96 atoms): 10,578 s on 32 vCPUs (AMD EPYC).", "a single point by r²SCAN at the final settings, and on a denser mesh with its density held, in VASP, 13 runs (96 to 97 atoms): 3,361 to 16,614 s each on 32 vCPUs (AMD EPYC, Intel Xeon).", "a search with the learned potential PET-MAD, 11 runs: 50 to 209 s each on 8 vCPUs (AMD EPYC, Intel Xeon).", "a single point by PBEsol at the final settings, in VASP, 7 runs (96 atoms): 637 to 2,045 s each on 32 vCPUs (AMD EPYC, Intel Xeon).", "a single point by RPBE at the final settings, in VASP, 7 runs (96 atoms): 925 to 2,595 s each on 32 vCPUs (AMD EPYC, Intel Xeon)."]}